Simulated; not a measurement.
{"title": "Diffusion of Sn through Ta₂N, as an interstitial", "series": ["Guests in Ta₂N, between the sites", "Sn in conducting nitrides, between the sites"], "method": "Plane-wave PAW DFT in our DFT code, in a neutral periodic cell of the ideal crystal, of fixed size, at 0 K, with no zero-point energy or spin–orbit coupling. The learned potential PET-OMat-S 1.0 proposed starting structures, and gives none of the values. r²SCAN relaxed them with quicker settings: a 2×2×2 k-mesh, a smearing of 0.2 eV, coarser grids, larger cores for a host's late metals, and plane waves that fade out around 390 eV. r²SCAN's energies are single points at those structures, on a 6×6×6 mesh (interpolated from a coarser one) with that cutoff at 510 eV and a search for lower electronic and magnetic states, and are extrapolated from a smearing of 0.1 eV to none. PBEsol, RPBE and optB86b-vdW gave single points on the coarse mesh, with spin only where r²SCAN has moments and with those structures stretched to each one's own lattice, and take r²SCAN's correction for the mesh. Tantalum has 13 valence electrons.", "search": "The potential found 30 forms and tried 118 paths between them. r²SCAN then made 28 relaxations, screened the saddles that could matter by single points, and made 19 climbing-image elastic bands, from bent starts. No saddle's vibrations were calculated. The search lets the guest push out a host atom that stays near, but adds no other defect to the ideal crystal. This is diffusion through the perfect lattice, while in a real film grain boundaries are often much faster.", "definitions": "The migration barrier is the highest saddle of the lowest path found on which the guest can travel without end, over the defect's lowest form. The highest saddle over the guest's own element is the solution energy plus the barrier. The guest comes from white (β) Sn. A relaxation volume is by how much the defect would swell the crystal at a fixed shape (which the bulk modulus also assumes), and directions are on the conventional cell's three axes.", "known_errors": "Interstitials' barriers in compounds haven't been checked against measurements. In tests, a final mesh 1.6 times as dense moved 9 barriers by 0.01 eV on average (0.4% of their size, and 0.03 eV at most), and 21 vacancies' formation energies by 0.03 eV on average (1.4% of their size, and 0.13 eV at most). Cells of twice the size moved 14 barriers by 0.09 eV on average (3.0% of their size, and 0.39 eV at most), and 12 vacancies' formation energies by 0.07 eV on average (2.3% of their size, and 0.29 eV at most). VASP in our DFT code's place moved 7 barriers by 0.01 eV on average (0.3% of their size, and 0.02 eV at most), and 4 vacancies' formation energies by 0.01 eV on average (0.3% of their size, and 0.02 eV at most). The search can miss a lower path or form. Of 53 routes that a test searched again, twice as hard and with other potentials, 4 ended with a saddle or a resting form over 0.1 eV lower, and 2 with one that much higher, by up to 23% of the barrier. ", "host": {"name": "Ta₂N", "structure": "ε-Fe₂N type, a hexagonal metal with half its octahedral holes filled", "space_group": "P-31m (162)", "r²SCAN lattice constants, Å": [5.29, 5.29, 4.931], "r²SCAN bulk modulus, GPa": 298, "supercell": "108 sites, at least 11.67 Å from their images", "formation energy, eV per atom": {"r²SCAN": -1.03, "PBEsol": -1.06, "RPBE": -0.78, "optB86b-vdW": -1.03}, "r²SCAN mean Bader charges, e": {"Ta": 0.93, "N": -1.86}, "r²SCAN chemical potentials, in eV from the pure elements'": {"Ta-rich": {"Ta": 0.0, "N": -3.09}, "N-rich": {"Ta": -1.54, "N": 0.0}}}, "values": {"migration barrier, eV": {"r²SCAN": 1.61, "PBEsol": 1.39, "RPBE": 1.38, "optB86b-vdW": 1.34}, "solution energy, eV": {"r²SCAN": 9.05, "PBEsol": 9.02, "RPBE": 8.9, "optB86b-vdW": 8.84}, "highest saddle over the guest's own element, eV": {"r²SCAN": 10.66, "PBEsol": 10.41, "RPBE": 10.28, "optB86b-vdW": 10.18}, "directions": "That barrier is for travel within the (0 0 1) plane or any equivalent.", "migration barrier in all three dimensions, eV": {"r²SCAN": 2.91, "PBEsol": 2.91, "RPBE": 2.61, "optB86b-vdW": 2.81}, "agreement": "r²SCAN, PBEsol, RPBE and optB86b-vdW put the migration barrier from 1.34 to 1.61 eV, a spread of 17% of r²SCAN's value."}, "rates": {"about": "Each is log₁₀ of a rate in s⁻¹, as ν exp(−E/kT) with that functional's energy. ν is 2.7 THz, the frequency in a sine-shaped well of the limiting hop's r²SCAN height, length and mass. That leaves out the entropy and the number of equivalent hops, which can add two or more decades, and an error of 0.1 eV is 0.75 decades at 400 °C.", "one interstitial's passages over the highest saddle": {"100 °C": {"r²SCAN": -9.3, "PBEsol": -6.3, "RPBE": -6.2, "optB86b-vdW": -5.7}, "400 °C": {"r²SCAN": 0.4, "PBEsol": 2.1, "RPBE": 2.1, "optB86b-vdW": 2.4}, "800 °C": {"r²SCAN": 4.9, "PBEsol": 5.9, "RPBE": 5.9, "optB86b-vdW": 6.1}}}, "the lowest form, in r²SCAN": {"form": "The guest lies off the sites, 0.89 Å from the nearest. Empty or shared sites: N (0.9 Å from the guest), Ta (1.8 Å from the guest), Ta (1.8 Å from the guest), Ta (1.8 Å from the guest). An atom of Ta (2.5 Å from the guest) lies off the sites, 2.09 Å from an atom of N. An atom of Ta (2.5 Å from the guest) lies off the sites, 2.09 Å from an atom of N. An atom of Ta (2.5 Å from the guest) lies off the sites, 2.09 Å from an atom of N. An atom of N (3.3 Å from the guest) lies off the sites, 2.16 Å from an atom of Ta.", "guest's nearest atoms' distances, Å": {"Ta": [2.49, 2.49, 2.49, 2.76, 2.76, 2.76]}, "guest's Bader charge, e": -0.84, "guest's Bader volume, Å³": 19.9, "guest's moment, μB": 0.0, "relaxation volume, Å³": 26.8, "atoms around the guest (x y z from it, Å)": "Ta -0.91 -2.24 -0.62; Ta 2.39 0.33 -0.61; Ta -1.48 1.91 -0.61; Ta 0.85 -1.59 2.08; Ta -1.81 0.06 2.08; Ta 0.95 1.54 2.08; N 0.00 0.00 3.25; Ta 0.90 -1.51 -2.75; Ta -1.76 -0.02 -2.75; Ta 0.86 1.53 -2.75; N 0.04 -3.21 0.96; N -2.80 1.57 0.96; N 2.76 1.64 0.96; N 2.70 -1.53 -1.60; N -2.68 -1.57 -1.60; N -0.02 3.10 -1.60"}, "the highest saddle, in r²SCAN": {"on a hop in which": "the guest moves 1.73 Å", "guest's nearest atoms' distances, Å": {"Ta": [2.4, 2.4, 2.69, 2.69, 2.69, 2.69], "N": [2.8, 2.8, 2.98, 2.98, 2.98, 2.98]}, "guest's Bader charge, e": -0.55, "guest's Bader volume, Å³": 17.6, "guest's moment, μB": 0.0, "relaxation volume, Å³": 23.5, "atoms around the guest (x y z from it, Å)": "Ta -1.55 0.00 1.83; Ta 1.55 0.00 -1.83; Ta 1.85 -1.51 1.25; Ta 1.85 1.51 1.25; Ta -1.85 -1.51 -1.25; Ta -1.85 1.51 -1.25; N 2.80 0.00 -0.01; N -2.80 0.00 0.01; N -0.05 -1.52 2.56; N -0.05 1.52 2.56; N 0.05 -1.52 -2.56; N 0.05 1.52 -2.56; Ta 0.87 -2.98 -1.25; Ta 0.87 2.98 -1.25; Ta -0.87 -2.98 1.25; Ta -0.87 2.98 1.25"}, "path": {"about": "Energies here are r²SCAN's with the quicker settings, over form A, which is the lowest with the final ones. These hops can be repeated without end, and each round advances the guest by 2.65 Å along [0 1 0] on average.", "forms": {"A": {"energy, eV": 0.0, "form": "The guest lies off the sites, 0.89 Å from the nearest. Empty or shared sites: N (0.9 Å from the guest), Ta (1.8 Å from the guest), Ta (1.8 Å from the guest), Ta (1.8 Å from the guest). An atom of Ta (2.5 Å from the guest) lies off the sites, 2.09 Å from an atom of N. An atom of Ta (2.5 Å from the guest) lies off the sites, 2.09 Å from an atom of N. An atom of Ta (2.5 Å from the guest) lies off the sites, 2.09 Å from an atom of N. An atom of N (3.3 Å from the guest) lies off the sites, 2.16 Å from an atom of Ta."}, "B": {"energy, eV": 1.13, "form": "The guest lies off the sites, 1.73 Å from the nearest. Empty or shared sites: Ta (1.7 Å from the guest), Ta (1.7 Å from the guest). An atom of Ta (2.4 Å from the guest) lies off the sites, 2.11 Å from an atom of N. An atom of Ta (2.4 Å from the guest) lies off the sites, 2.11 Å from an atom of N."}}, "hops": [{"from": "B", "to": "B", "in which": "the guest moves 1.73 Å", "top, eV": 1.67}, {"from": "B", "to": "B", "in which": "the guest moves 1.15 Å", "top, eV": 1.34}]}, "run_times": ["r²SCAN relaxation of the perfect supercell, in our DFT code (108 atoms): 62 s on 16 vCPUs (AMD EPYC).", "r²SCAN single points at the full cutoff, on the fine mesh with a search for lower electronic states, and on the coarse mesh, in our DFT code, 4 runs (108 to 109 atoms): 356 to 1,868 s each on 32 vCPUs (AMD EPYC, Intel Xeon).", "single points in PBEsol, RPBE, optB86b-vdW, in our DFT code, 2 runs (108 to 109 atoms): 112 to 1,006 s each on 8 vCPUs (AMD EPYC, Intel Xeon).", "relaxations of a reference crystal or molecule in each functional, in our DFT code, 8 runs (1 to 9 atoms): 5 to 60 s each on 8 vCPUs (AMD EPYC).", "a search for forms and paths with the learned potential PET-OMat-S 1.0, which only proposes structures (109 atoms): 1,352 s on 8 vCPUs (Intel Xeon).", "a stretch of the search for the lowest path, which is many r²SCAN relaxations and elastic bands, in our DFT code, 5 runs (109 atoms): 2,541 to 3,088 s each on 16 vCPUs (Intel Xeon)."]}